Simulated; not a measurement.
{"formula": "KGdSiTe4", "space_group": "P2_1", "property": "effective masses", "method": {"name": "r²SCAN+rVV10 without spin–orbit coupling or phonons, as the bare bands' conductivity masses, averaged over each edge's carriers at 300 K", "program": "The DFT code and BoltzTraP2 26.3.1", "known_error": "We have no test on magnets, whose masses depend strongly on the functional."}, "notes": ["A carrier's mass is the harmonic mean over directions.", "The distance to the next band is the least at one k-point, among the states within 0.1 eV of the edge.", "A density-of-states mass is that of one band with both spins which would hold as many carriers.", "Spin–orbit coupling on its heavy atoms can change the masses markedly.", "The moments are held in their order, which a real crystal may have lost at 300 K. Another order, even of nearly the same energy, can halve or double a heavy mass.", "The remaining notes are on the crystal's structure and ground state.", "The gap in r²SCAN+rVV10 is typically 20 to 30% too narrow, by our tests.", "With spin–orbit coupling a gap in r²SCAN+rVV10 is usually too narrow, so it needn't be nearer the real one than the gap without.", "r²SCAN+rVV10 can choose the wrong magnetic order, or give one to a crystal that really has none."], "caution": "The crystal's structure or ground state is in some doubt; see the notes after the results.", "values": {"electron_mass_mₑ": 1.2, "electron_masses_by_direction_mₑ": {"along b": 0.62, "along a": 1.1, "normal to the ab plane": 28}, "electron_density_of_states_mass_mₑ": 1.3, "effective_density_of_conduction_states_at_300_K_per_cm3": 3.7e+19, "conduction_bottom_at": "Γ", "distance_to_the_next_conduction_band_of_its_spin_eV": 0.27, "distance_to_the_conduction_bottom_of_the_other_spin_eV": 0.19, "hole_mass_mₑ": 1.1, "hole_masses_by_direction_mₑ": {"along b": 0.46, "at 7° from a": 2.1, "at 7° from the normal to the ab plane": 7.6}, "hole_density_of_states_mass_mₑ": 1.9, "effective_density_of_valence_states_at_300_K_per_cm3": 6.5e+19, "valence_top_at": "Γ", "distance_to_the_next_valence_band_of_its_spin_eV": 0.01, "distance_to_the_valence_top_of_the_other_spin_eV": 0.02}, "structure": {"cell": {"a": 7.189, "b": 7.546, "c": 9.318, "beta": 107.84}, "sites": [["K", "2a", 0.2381, 0, 0.0578], ["Gd", "2a", 0.2332, 0.9982, 0.5533], ["Si", "2a", 0.2187, 0.4597, 0.3224], ["Te", "2a", 0.0124, 0.735, 0.2865], ["Te", "2a", 0.0395, 0.7222, 0.731], ["Te", "2a", 0.4185, 0.4539, 0.1473], ["Te", "2a", 0.432, 0.3945, 0.585]], "relaxed_in": "r²SCAN+rVV10", "starting_structure": "a guess, made by putting other elements into another crystal's structure, and relaxing or resizing it with learned potentials"}, "ground_state": {"method": "r²SCAN+rVV10", "program": "dft", "energy_above_hull_meV_per_atom": 10, "magnetic_order": "ferromagnetic", "kind_of_order_is_decided_in_this_method": false}, "notes_on_the_results": {"notes": ["The remaining notes are on the crystal's structure and ground state.", "The magnetic order is undecided, since the lowest states are too close to rank with confidence.", "The gap depends on the order: in r²SCAN+rVV10 and on the same k-points, another state, with opposed spins and no net moment, has a gap that is 0.10 eV wider."]}, "run_times": {"this_property": ["r²SCAN+rVV10 single point with band energies, 7 runs (14 atoms, 96 k-points, spin-polarised): from 47 s (bands at 39 k-points) to 3.7 min (bands at 320 k-points) on 16 vCPUs, summing to 15 min.", "BoltzTraP2, band interpolation and Boltzmann transport (14 atoms, 22 bands, 768 irreducible k-points): 44 s on 4 vCPUs (AMD EPYC).", "Together these used 4.0 vCPU-hours."]}}